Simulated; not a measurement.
{"property": "segregation of a dopant, solute or vacancy to a planar fault", "host": "Ge", "host_structure": "diamond-cubic", "fault": "coherent twin boundary on (1 1 1)", "guest": "C on a site of Ge, neutral", "series": ["Guests on sites of Ge at the coherent twin boundary on (1 1 1) in diamond-cubic Ge"], "definition": "A segregation energy is that of the cell with the guest at a site, less that with it at the reference, 7.8 Å from the fault's middle. A negative one means that the fault binds the guest. The record is for this charge alone, which needn't be the stable one.", "method": "r²SCAN in VASP 6.6.1, with plane waves and PAW, in a fixed periodic cell of 240 sites, in which the faults lie 16 Å apart and the guest 13.9 Å from its images. The learned potential PET-MAD, which knows no charge, relaxed 20 starts, with the guest or its neighbours pushed off each site. r²SCAN relaxed every atom, from each ideal site, shaken and without symmetry. It took the PAW files Ge and C, and our own optimiser moved the atoms. Any Bader charges are critic2's, on VASP's grid, and any moments are within the PAW spheres. The plane waves had a cutoff of 500 eV, with Gaussian smearing of 0.01 eV, and energies are taken to zero width. The k-mesh was 2×2×1, shifted off Γ. Each final structure was run with and without spin, unless it had closed shells and a gap of over 0.4 eV, and the lower state kept. HSE06 and PBEsol repeated the main sites as single points on r²SCAN's structures, at 500 and 500 eV. The structures were scaled by 1.004 for PBEsol, which brings the pure host to that functional's own volume. HSE06 began from r²SCAN's spin, at the one k-point (¼, ¼, ¼) and with a coarser grid for the orbitals, and its energies add r²SCAN's change from those to its own mesh and grid. There is no spin–orbit coupling, and no vibration or temperature. Neighbours are listed out to 3.00 Å, or to 1.22 times the nearest one's distance if that is more. The clean fault's and the perfect crystal's values are from smaller cells, with their own meshes and cutoffs.", "known_errors": "No segregation energy has been checked against a measurement. Wider or longer cells moved ten guests' energies by 0.003 eV (3%) on average, and at most by 0.019. A search with about three times the starts, and harder shakes, changed one of 32 cases drawn at random by over 0.01 eV: an interstitial H, by 0.08. None of those guests had a lone pair. Any checks and tests that are quoted were made in another program, our DFT code, on like cells. On 33 cases in semiconductors, the two programs' segregation energies differed on average by 0.005 eV (2%) in r²SCAN and 0.004 (2%) in HSE06, and at most by 0.04 of 1.5 eV.", "segregation_energy_on_the_site_nearest_the_fault's_middle_eV": {"r2SCAN": 0.042, "HSE06": 0.033, "PBEsol": 0.028}, "agreement": "The methods agree on the sign. They span 0.014, or 41% of their mean size.", "lowest_site_near_the_fault": {"height_ang": -2.06, "segregation_energy_eV": {"r2SCAN": -0.012, "HSE06": -0.014, "PBEsol": -0.016}}, "sites": [{"height_ang": -1.24, "segregation_energy_eV": {"r2SCAN": 0.042, "HSE06": 0.033, "PBEsol": 0.028}, "r2SCAN": {"without_the_guest": {"stacking": "hexagonal", "neighbours_ang": "3 Ge at 2.460, 1 Ge at 2.479"}, "neighbours_ang": "3 Ge at 2.108, 1 Ge at 2.133", "move_off_the_site_ang": 0.01, "bader_charge_e": -1.1, "gap_on_a_mesh_that_misses_the_band_edges_eV": 0.84}}, {"height_ang": -2.06, "segregation_energy_eV": {"r2SCAN": -0.012, "HSE06": -0.014, "PBEsol": -0.016}, "r2SCAN": {"without_the_guest": {"stacking": "cubic", "neighbours_ang": "4 Ge at 2.459"}, "neighbours_ang": "1 Ge at 2.104, 3 Ge at 2.111", "move_off_the_site_ang": 0.0, "bader_charge_e": -1.1, "gap_on_a_mesh_that_misses_the_band_edges_eV": 0.84}}, {"height_ang": -4.52, "segregation_energy_eV": {"r2SCAN": 0.008}, "r2SCAN": {"without_the_guest": {"stacking": "cubic", "neighbours_ang": "4 Ge at 2.458"}, "neighbours_ang": "2 Ge at 2.110, 2 Ge at 2.114", "move_off_the_site_ang": 0.0, "bader_charge_e": -1.1, "gap_on_a_mesh_that_misses_the_band_edges_eV": 0.86}}, {"height_ang": -5.33, "segregation_energy_eV": {"r2SCAN": -0.005}, "r2SCAN": {"without_the_guest": {"stacking": "cubic", "neighbours_ang": "4 Ge at 2.459"}, "neighbours_ang": "2 Ge at 2.110, 2 Ge at 2.114", "move_off_the_site_ang": 0.0, "bader_charge_e": -1.1, "gap_on_a_mesh_that_misses_the_band_edges_eV": 0.86}}, {"height_ang": -7.79, "role": "the reference", "stands_at_eV": 0.0, "r2SCAN": {"without_the_guest": {"stacking": "cubic", "neighbours_ang": "4 Ge at 2.459"}, "neighbours_ang": "2 Ge at 2.110, 2 Ge at 2.114", "move_off_the_site_ang": 0.0, "bader_charge_e": -1.1, "gap_on_a_mesh_that_misses_the_band_edges_eV": 0.85}}], "change_in_the_fault's_energy_for_each_percent_of_those_sites_mJ_per_m2": {"about": "It's an estimate for dilute guests spread at random, with no segregation. One part sums the energies on the 6 atomic planes of Ge nearest the fault, and is uncertain by about 0.3, from the reference alone. The other is from the clean fault's energies in our DFT code under biaxial strains of ±2%, as each per cent changes the lattice by −0.386%, taken as alike along all axes.", "r2SCAN": -1.1, "its_parts": {"from_the_sites": 0.9, "from_the_lattice": -2.0}}, "relaxation_volume_at_the_reference_from_the_cell's_pressure_r2SCAN_ang3": -26.5, "clean_fault_r2SCAN": {"energy_mJ_per_m2": 33.8, "expansion_along_the_normal_ang": 0.009, "volume_for_each_site_ang3": 22.92}, "perfect_crystal_r2SCAN": {"space_group": "Fd-3m (227)", "unstrained_cell_to_which_the_indices_refer": {"a_ang": 5.68, "b_ang": 5.68, "c_ang": 5.68, "alpha": 90.0, "beta": 90.0, "gamma": 90.0}, "bulk_modulus_at_fixed_shape_and_sites_GPa": 73, "unstrained_gap_on_its_own_denser_mesh_eV": 0.37}, "structures_r2SCAN": {"about": "The atoms are those nearest the guest, in Å from it, with z along the fault's normal.", "cell_ang": [[12.049, -6.957, 0.0], [0.0, 13.913, 0.0], [0.0, 0.0, 32.812]], "at_a_height_of_-1.24_ang": ["C 0.000 0.000 0.000", "Ge 1.721 0.994 -0.696", "Ge -0.002 -1.991 -0.696", "Ge -1.725 0.994 -0.695", "Ge -0.001 0.000 2.133", "Ge 1.948 1.125 -3.184", "Ge -0.001 -2.251 -3.184", "Ge -1.950 1.125 -3.184", "Ge 1.940 3.401 0.018", "Ge 3.915 -0.020 0.018", "Ge -1.976 -3.382 0.018", "Ge 1.974 -3.383 0.018", "Ge -3.918 -0.020 0.017", "Ge -1.944 3.401 0.018", "Ge 1.966 1.135 3.212", "Ge -0.002 -2.273 3.212", "Ge -1.970 1.135 3.213"], "at_the_reference": ["C 0.000 0.000 0.000", "Ge -0.001 -0.001 2.108", "Ge 1.725 0.996 -0.703", "Ge -0.002 -1.994 -0.704", "Ge -1.728 0.995 -0.704", "Ge -1.965 -1.135 3.180", "Ge 0.000 2.268 3.180", "Ge 1.947 1.124 -3.196", "Ge 1.965 -1.135 3.180", "Ge -1.950 1.124 -3.196", "Ge -0.002 -2.251 -3.196", "Ge 1.948 3.400 0.005", "Ge 3.918 -0.013 0.005", "Ge -1.971 -3.389 0.004", "Ge 1.969 -3.390 0.004", "Ge -3.920 -0.013 0.004", "Ge -1.951 3.400 0.004"]}, "run_times": ["r²SCAN relaxation of the perfect crystal, in VASP (2 atoms): 169 s on 16 vCPUs (AMD EPYC).", "r²SCAN relaxation of a fault, with single points of it and of the perfect crystal, in VASP (20 atoms): 282 s on 32 vCPUs (AMD EPYC).", "a search of a guest's sites and forms on the learned potential PET-MAD (240 atoms): 121 s on 16 vCPUs (AMD EPYC).", "r²SCAN runs of the wide cell without a guest, in VASP, 2 runs (240 atoms): 1,489 to 3,998 s each on 32 vCPUs (AMD EPYC).", "r²SCAN relaxation and single point of a guest at one site, in VASP, 5 runs (240 atoms): 4,997 to 8,653 s each on 32 vCPUs (AMD EPYC, Intel Xeon).", "HSE06 single points on r²SCAN's structures, in VASP, 3 runs (240 atoms): 6,643 to 8,214 s each on 32 vCPUs (AMD EPYC).", "PBEsol search for the perfect crystal's volume, in VASP (2 atoms): 15 s on 16 vCPUs (AMD EPYC).", "PBEsol single points on r²SCAN's structures, in VASP, 3 runs (240 atoms): 704 to 1,213 s each on 32 vCPUs (AMD EPYC, Intel Xeon)."]}